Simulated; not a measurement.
{"property": "local vibrational modes of a defect", "host": "4H-SiC", "formula": "SiC", "defect": "As on a site of Si paired with C on a site of Si", "symbol": "As_Si–C_Si", "charge": "+1", "space_group_of_the_host": "P6_3mc", "series": ["Local modes of C on a site of Si paired with another defect, in 4H-SiC", "Local modes of As_Si–C_Si in 4H-SiC, by charge", "Local modes of As_Si–C_Si(+1) across hosts"], "method": "Every value is calculated by DFT, and not measured, in the plane-wave PAW program VASP 6.6.1, and is in the meta-GGA r²SCAN unless it's under another method's name. The cell has 96 sites, on the lattice of r²SCAN in our DFT code, with one mean-value k-point, a cutoff of 500 eV and the PAW files As_GW, C_GW_new and Si. Its charge has a uniform background, and its forces no correction for that. Each run began with a rough one in PBEsol, from neutral atoms, whose mismatch in charge can set off a BRMIX warning there. The form and spin that it starts from were the lowest at this charge in HSE06, in a search of many sites, shapes and spins in our DFT code, on an earlier build, in which this charge is stable for some Fermi levels. That leaves out states whose carrier spreads into the host's bands. Such a search misses a lower form in about 4% of cases. r²SCAN relaxed that start, and moved the light atom (C#1) by ±0.02 Å along three axes. The other force constants began as the perfect supercell's in r²SCAN, with guessed springs for new bonds. Those that a local mode needs were then calculated, by further moves along it, until at least 95% of it lay along calculated moves. That analysis is by our own code. To compare methods, the screened hybrid HSE06 and the GGAs PBEsol and RPBE were each set to relax the defect in that cell, and to move it there along the highest of those modes, up to three (only the highest of a degenerate set), allowing for a small change in their shape. All keep that one lattice. Each method's own would change its values. There is no dispersion term, spin–orbit coupling, temperature or zero-point expansion of the lattice.", "lab_check": "For modes of heavier atoms, r²SCAN passed a check against 45 measured lines in semiconductors, with none in an oxide. It found no mode for one. Its harmonic values of the rest were 2.0% off on average and 9% at worst, and its changes between defects in one host were 8% off, with the right sign in 269 of the 270 that were over 3%. HSE06 was about 2% off, and PBEsol and RPBE 3 to 4% too low. Over both H and heavier atoms, 45 isotope shifts were 4.6% off. Most of the measured lines were read in abstracts, reviews and tables, and no mode in a gap of the host's bands was among them.", "known_error": "In 95 defects in oxides, nitrides and other crystals with wide gaps, a cell of about twice this size changed local modes by 0.5% on average and 2.6% at most, but for one that relaxed otherwise. A 2×2×2 k-mesh changed those of about 120 defects by 0.2% on average and 3% at most. Harder PAW files at 950 eV changed 115 defects' modes by 0.5% on average and 7% at most. Moving every atom changed three defects' by at most 0.2%. A mode near a band's edge can count as local in one cell and not in another, and one can be missed if it's weakly localised, above all in a gap, or if it lies mostly on a displaced neighbour. Under 1,000 cm⁻¹ HSE06's values, which come from its forces, are now and then rough. ", "definitions": "A local mode here lies outside the perfect crystal's phonon bands (over 1% above their top, or in a gap and 2.5% clear of them), and has at least 30% of its kinetic energy on the light atoms and their neighbours. The defect's other atoms may have modes of their own, which are given apart, and only where they were calculated and lie over 2% above the bands. The point group is that of the atoms within about 3 Å of the defect, to 0.05 Å. Modes that it makes degenerate are given as one, at their mean, since the cell's shape and its k-points can split them, and can lower the point group too. Wavenumbers are harmonic unless they're called anharmonic, and are for each element's commonest isotope. Whether a mode shows in infrared absorption or Raman scattering isn't calculated. A light atom's force constants and own wavenumbers are with every other atom held, along its three principal axes, and aren't lines of a spectrum. Its quartiles are those of the wavenumbers among which its kinetic energy along that axis is shared once all atoms move. Inside the host's bands these are rough, since they rest mostly on the perfect crystal's force constants, and are no sharp lines. A small v is a vacancy.", "structure_in_r²SCAN": {"shape": "One As lies on a 4-fold site of Si, with 4 C at 1.92 to 1.98 Å. One C lies on a 4-fold site of Si, with 4 C at 1.67 to 1.69 Å. Those two atoms are 3.04 Å apart.", "point_group": "C1", "atoms_Å": {"C#1": "0.000 0.000 0.000", "C#2": "1.348 0.797 -0.565", "C#3": "-0.015 -1.570 -0.566", "C#4": "-1.342 0.824 -0.583", "C#5": "-0.014 0.005 1.685", "As#6": "-3.040 -0.003 0.003", "C#7": "-4.635 0.907 -0.643", "C#8": "-3.070 3.539 -0.632"}, "largest_force_left_eV/Å": 0.009}, "electrons_in_r²SCAN": {"net_spin_μB": 0, "least_gap_within_one_spin_at_the_k_point_eV": 2.93, "energies_of_other_net_spins_above_it_unrelaxed_eV": {"2 μB": 2.9}}, "top_of_the_host's_phonon_bands_in_r²SCAN": "956 cm⁻¹, from the force constants of a perfect cell of 160 sites. Those lack the long-range field of the longest longitudinal optical waves, which may lie higher, or in a gap. Without that field a gap among the optical bands can also close, and a mode in it then isn't listed.", "local_modes": [{"r²SCAN_wavenumber_cm⁻¹": 721, "degeneracy": 1, "lies": "in the gap between the host's phonon bands, from 627 to 740 cm⁻¹", "motion": "It's mostly a motion of other atoms, with under a tenth of its kinetic energy on C#1.", "shares_of_its_kinetic_energy": {"C#2": 0.2, "C#5": 0.2, "C#3": 0.09, "C#4": 0.08}, "moves_for_a_longest_of_1": {"C#1": "-0.24 -0.01 0.05", "C#2": "0.97 0.24 0.01", "C#3": "0.08 -0.65 -0.06", "C#4": "-0.14 0.16 -0.59", "C#5": "-0.70 0.18 0.66", "C#7": "-0.07 -0.20 0.10", "C#8": "0.09 0.09 0.07"}, "changes_of_bonds_with_those_moves": {"C#1–C#2": 1.11, "C#1–C#3": 0.64, "C#1–C#4": 0.23, "C#1–C#5": 0.62}, "by_method_cm⁻¹": {"r²SCAN": 721, "HSE06": 736, "PBEsol": 722, "RPBE": 724}, "methods'_range_as_%_of_their_mean": 2.0}, {"r²SCAN_wavenumber_cm⁻¹": 716, "degeneracy": 1, "lies": "in the gap between the host's phonon bands, from 627 to 740 cm⁻¹", "motion": "It's mostly a motion of other atoms, with under a tenth of its kinetic energy on C#1.", "shares_of_its_kinetic_energy": {"C#3": 0.18, "C#4": 0.16, "C#5": 0.11, "C#2": 0.09, "C#7": 0.07}, "moves_for_a_longest_of_1": {"C#1": "0.10 0.25 0.01", "C#2": "0.12 -0.44 -0.50", "C#3": "-0.74 -0.54 -0.39", "C#4": "-0.21 0.56 0.70", "C#5": "0.74 0.12 0.20", "C#7": "0.61 -0.16 -0.02", "C#8": "0.04 0.27 0.05"}, "changes_of_bonds_with_those_moves": {"C#1–C#2": -0.14, "C#1–C#3": 0.89, "C#1–C#4": 0.16, "C#1–C#5": 0.18}, "by_method_cm⁻¹": {"r²SCAN": 716, "HSE06": 727, "PBEsol": 710, "RPBE": 713}, "methods'_range_as_%_of_their_mean": 2.4}, {"r²SCAN_wavenumber_cm⁻¹": 712, "degeneracy": 1, "lies": "in the gap between the host's phonon bands, from 627 to 740 cm⁻¹", "motion": "It's mostly a motion of other atoms, with under a tenth of its kinetic energy on C#1.", "shares_of_its_kinetic_energy": {"C#7": 0.23, "C#2": 0.15, "C#4": 0.13, "C#5": 0.09, "C#8": 0.08, "C#3": 0.04}, "moves_for_a_longest_of_1": {"C#1": "-0.12 -0.04 -0.02", "C#2": "-0.02 0.56 -0.59", "C#3": "0.16 -0.12 -0.36", "C#4": "-0.32 -0.09 0.67", "C#5": "0.44 -0.31 0.29", "As#6": "0.09 -0.03 0.01", "C#7": "-0.99 0.14 -0.08", "C#8": "0.13 -0.54 -0.16"}, "changes_of_bonds_with_those_moves": {"C#1–C#2": 0.56, "C#1–C#3": 0.19, "C#1–C#4": -0.1, "C#1–C#5": 0.31}, "by_method_cm⁻¹": {"r²SCAN": 712, "HSE06": 722, "PBEsol": 701, "RPBE": 708}, "methods'_range_as_%_of_their_mean": 2.9}, {"r²SCAN_wavenumber_cm⁻¹": 700, "degeneracy": 1, "lies": "in the gap between the host's phonon bands, from 627 to 740 cm⁻¹", "motion": "It's mostly a motion of other atoms, with under a tenth of its kinetic energy on C#1.", "shares_of_its_kinetic_energy": {"C#7": 0.16, "C#4": 0.15, "C#2": 0.13, "C#3": 0.11, "C#8": 0.03, "C#5": 0.03, "C#1": 0.02}, "moves_for_a_longest_of_1": {"C#1": "-0.03 0.37 -0.14", "C#2": "-0.50 0.74 -0.22", "C#3": "0.72 -0.33 -0.27", "C#4": "-0.19 -0.88 0.41", "C#5": "0.22 0.17 0.31", "As#6": "-0.03 0.03 -0.04", "C#7": "1.00 0.01 -0.08", "C#8": "-0.16 0.43 0.06"}, "changes_of_bonds_with_those_moves": {"C#1–C#2": -0.18, "C#1–C#3": 0.69, "C#1–C#4": -0.68, "C#1–C#5": 0.46}, "isotopes_in_r²SCAN": [{"change": "¹³C in place of ¹²C at C#1", "wavenumber_cm⁻¹": 700, "shift_cm⁻¹": -0.4}]}, {"r²SCAN_wavenumber_cm⁻¹": 698, "degeneracy": 1, "lies": "in the gap between the host's phonon bands, from 627 to 740 cm⁻¹", "motion": "It's mostly a motion of other atoms, with under a tenth of its kinetic energy on C#1.", "shares_of_its_kinetic_energy": {"C#2": 0.29, "C#3": 0.25, "C#1": 0.09, "C#4": 0.05, "C#7": 0.03}, "moves_for_a_longest_of_1": {"C#1": "-0.29 -0.48 -0.03", "C#2": "0.71 0.22 -0.67", "C#3": "-0.28 0.74 0.49", "C#4": "-0.12 -0.35 0.20", "C#5": "0.05 -0.13 0.02", "C#7": "0.30 0.01 0.02", "C#8": "-0.03 0.13 -0.04"}, "changes_of_bonds_with_those_moves": {"C#1–C#2": 1.36, "C#1–C#3": -1.32, "C#1–C#4": -0.16}, "isotopes_in_r²SCAN": [{"change": "¹³C in place of ¹²C at C#1", "wavenumber_cm⁻¹": 695, "shift_cm⁻¹": -2.8}]}, {"r²SCAN_wavenumber_cm⁻¹": 690, "degeneracy": 1, "lies": "in the gap between the host's phonon bands, from 627 to 740 cm⁻¹", "motion": "It mainly stretches C#5–C#1.", "shares_of_its_kinetic_energy": {"C#5": 0.45, "C#1": 0.12, "C#2": 0.07, "C#3": 0.07, "C#4": 0.03}, "moves_for_a_longest_of_1": {"C#1": "0.20 -0.10 -0.45", "C#2": "-0.30 -0.27 0.02", "C#3": "0.01 0.40 0.01", "C#4": "-0.09 0.05 -0.25", "C#5": "0.16 -0.07 0.99", "C#8": "0.00 0.03 0.04"}, "changes_of_bonds_with_those_moves": {"C#1–C#2": -0.65, "C#1–C#3": -0.62, "C#1–C#4": 0.23, "C#1–C#5": 1.44}, "isotopes_in_r²SCAN": [{"change": "¹³C in place of ¹²C at C#1", "wavenumber_cm⁻¹": 687, "shift_cm⁻¹": -3.0}, {"change": "¹³C in place of ¹²C at C#5", "wavenumber_cm⁻¹": 678, "shift_cm⁻¹": -12.4}]}, {"r²SCAN_wavenumber_cm⁻¹": 674, "degeneracy": 1, "lies": "in the gap between the host's phonon bands, from 627 to 740 cm⁻¹", "motion": "It mainly stretches C#4–C#1.", "shares_of_its_kinetic_energy": {"C#4": 0.47, "C#1": 0.16, "C#5": 0.07, "C#3": 0.06, "C#8": 0.02}, "moves_for_a_longest_of_1": {"C#1": "0.52 -0.20 0.18", "C#2": "0.03 -0.02 0.04", "C#3": "0.31 0.09 0.12", "C#4": "-0.95 0.21 -0.21", "C#5": "0.28 -0.07 -0.25", "C#7": "-0.08 -0.12 0.04", "C#8": "0.08 0.18 0.08"}, "changes_of_bonds_with_those_moves": {"C#1–C#2": -0.26, "C#1–C#3": -0.25, "C#1–C#4": 1.52, "C#1–C#5": -0.42}, "isotopes_in_r²SCAN": [{"change": "¹³C in place of ¹²C at C#1", "wavenumber_cm⁻¹": 670, "shift_cm⁻¹": -4.2}, {"change": "¹³C in place of ¹²C at C#4", "wavenumber_cm⁻¹": 662, "shift_cm⁻¹": -12.2}]}], "light_atoms_in_r²SCAN": [{"atom": "C#1", "neighbours_Å": {"C#2": 1.665, "C#3": 1.669, "C#4": 1.679, "C#5": 1.685}, "principal_axes": [{"axis": "-0.58 -0.81 0.04", "force_constant_eV/Å²": 21.9, "own_wavenumber_cm⁻¹": 705, "quartiles_cm⁻¹": [590, 700, 840]}, {"axis": "-0.58 0.45 0.68", "force_constant_eV/Å²": 21.3, "own_wavenumber_cm⁻¹": 695, "quartiles_cm⁻¹": [580, 670, 810]}, {"axis": "-0.57 0.37 -0.73", "force_constant_eV/Å²": 21.0, "own_wavenumber_cm⁻¹": 690, "quartiles_cm⁻¹": [590, 670, 810]}]}], "bonds_by_method_Å": {"mean from C#1 to C#2, C#3, C#4 and C#5": {"r²SCAN": 1.675, "HSE06": 1.664, "PBEsol": 1.655, "RPBE": 1.663}}, "host_crystal": {"primitive_cell_Å": ["3.0779 0.0000 0.0000", "-1.5390 2.6655 0.0000", "0.0000 0.0000 10.0772"], "supercell_matrices": {"96 sites": [[4, 2, 0], [-2, 2, 0], [1, 2, 1]]}}, "run_times": ["r²SCAN relaxation, force constants and local modes, in VASP, in the small cell (96 atoms): 6,182 s on 16 vCPUs (AMD EPYC).", "HSE06 relaxation and displacements, in VASP, in the small cell (96 atoms): 1,209 s on 32 vCPUs (AMD EPYC).", "PBEsol relaxation and displacements, in VASP, in the small cell (96 atoms): 230 s on 16 vCPUs (AMD EPYC).", "RPBE relaxation and displacements, in VASP, in the small cell (96 atoms): 198 s on 16 vCPUs (AMD EPYC).", "r²SCAN single point at another spin, in VASP, in the small cell (96 atoms): 97 s on 16 vCPUs (AMD EPYC)."]}